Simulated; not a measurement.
{"material": "P3₂21 SiO₂(01-11) on Fm-3m RbH(110)", "family": "junctions of semiconductors and insulators", "design": {"substrate": "RbH", "film": "SiO2", "fit": 1}, "method": "One abrupt interface between two stoichiometric slabs in vacuum, at 0 K, with the film strained to the substrate. Indices are on the axes of each space group's standard setting. Each crystal was relaxed beforehand in r²SCAN+rVV10 in VASP. The learned potential PET-MAD ranked its faces and endings, and with D3 chose the arrangement, and but for magnetic metals and some other magnets set the film's thinning and inner displacements and each slab's far face, which DFT holds as they are. r²SCAN+rVV10 in our DFT code (PAW, 480 eV, dipole correction) relaxed up to 6 Å on each side of the interface, and the same atoms of each slab alone, for up to three pairs of endings. The values are those of the pair with the highest work of separation less the cost of its two cuts, which is the potential's less what the bare slabs gain in DFT. That pair's bare film is then compared, by its shape, with a table, made once beforehand, of the substrates that this library's calculations relaxed for the same cut of its face. Here the most like of them lies clearly above the lowest in a cell that tiles this one, of those with no more paired anions. So the film is also started from that lowest slab, strained to fit, and relaxed and run in the same way as the search's. It ends 0.34 J/m² lower, so the work of separation, the film's bare levels and the dipole are that film's. The field that carries the film's band edges to the interface in the joined cell is still fitted with the search's own film. Band edges are those of the unstrained bulk crystals in HSE06, plus any spin–orbit shift, lined up by the atoms' potentials in each slab's middle, and followed to the interface along any field there. The spin–orbit shifts of RbH are from r²SCAN in VASP.", "check_against_measurements": {"summary": "The valence offsets were compared with published measurements on 103 pairs, whatever face was measured, and the conduction offsets on 40, many of them derived from measured gaps. They were 0.91 and 0.93 eV off (root mean square). Half of the valence offsets were within 0.38 eV, but 19 missed by over 1 eV, and the worst by 3.9 eV. Sorted afterwards, those with a face that is said to be made neutral by a partly filled plane, or with a warning of a field, did no better than predicting no change, and those with a gap of over 6 eV were about 1.2 eV off. The work and the dipole are unchecked. About a fifth of the library was added after this comparison: most of its magnets, ordered alloys and semimetals, every crystal of over 24 atoms, and those with Pr, Nd or a noble gas.", "properties": {"valence offset": {"bar": "missed, with a mean error in a change of 0.92 eV, against a bar of 0.35 and 1.76 for predicting no change", "least_change_taken_as_resolved": "0.95 eV"}, "conduction offset": {"bar": "missed, with a mean error in a change of 0.70 eV, against a bar of 0.35 and 1.42 for predicting no change", "least_change_taken_as_resolved": "0.95 eV"}}}, "known_limit": "Our DFT code often warns that a k-mesh, which is shifted off Γ, lacks the crystal's symmetry. For 107 bulk crystals with that warning, the HSE06 gaps were within 0.1 eV of VASP's. Its effect on the slabs is untested.", "warnings": ["Nothing tests how far the two crystals would react in time, or whether this interface could be grown. Other faces, endings or oxygen contents can give very different values."], "caution": "Some of these results are doubtful; see the notes after them.", "substrate": {"formula": "RbH", "space_group": "Fm-3m", "lattice_lengths_A": [5.961, 5.961, 5.961], "face": "(110)", "cells_in_the_ending": 1, "outer_planes_before_relaxing": "RbH, RbH at 2.1 Å", "on_the_relaxed_bare_face": "each element's outermost atom lies at a depth of 0.0 Å for Rb and 0.2 Å for H", "hse06_gap_eV": 3.9, "r2scan_rvv10_gap_without_spin_orbit_coupling_eV": 3.24, "spin_orbit_coupling_included": true, "bare_ionisation_energy_eV": 3.93, "bare_electron_affinity_eV": 0.02}, "film": {"formula": "SiO2", "space_group": "P3_221", "lattice_lengths_A": [4.874, 4.874, 5.383], "face": "(01-11)", "cells_in_the_ending": 1, "outer_planes_before_relaxing": "O, SiO at 0.9 Å, SiO₂ at 1.3 Å, SiO at 1.7 Å", "on_the_relaxed_bare_face": "each element's outermost atom lies at a depth of 0.0 Å for O and 0.9 Å for Si", "note": "The lattice lengths are the unstrained crystal's, and the bare levels the strained film's.", "hse06_gap_eV": 7.86, "r2scan_rvv10_gap_without_spin_orbit_coupling_eV": 6.59, "spin_orbit_coupling_included": false, "bare_ionisation_energy_eV": 9.21, "bare_electron_affinity_eV": 1.34}, "fit": "3 cells of SiO₂(01-11) on 4 of RbH(110), with [11-2-3] along [1-1-2], in 100.5 Å² and 234 atoms; the film is strained by +0.6% and −0.1% in the plane and +0.0% along its normal", "values": {"valence_offset_eV": -5.33, "conduction_offset_eV": -1.37, "work_of_separation_J_per_m2": 0.66, "shortest_distance_across_A": 1.48, "interface_dipole_eV": -0.05, "alignment": "staggered (type II), with the lower conduction edge in SiO₂ and the higher valence edge in RbH"}, "standard_errors": {}, "definitions": {"valence_offset_eV": "The film's valence edge less the substrate's.", "conduction_offset_eV": "The film's conduction edge less the substrate's.", "work_of_separation_J_per_m2": "The energy to part the interface into two relaxed slabs, with the film still strained.", "shortest_distance_across_A": "The shortest distance between an atom of the substrate and one of the film.", "interface_dipole_eV": "How far joining raises the film's levels against the substrate's, from where a common vacuum level puts them."}, "search": ["the learned potential PET-MAD, with D3's dispersion, relaxed 32 placings, and has a work of separation of 1.61 J/m² for this one, against its own bare slabs", "RbH ends, before relaxing and in one cell of its face, in RbH, RbH at 2.1 Å", "SiO₂ ends, before relaxing and in one cell of its face, in O, SiO at 0.9 Å, SiO₂ at 1.3 Å, SiO at 1.7 Å", "SiO₂ is chiral, and the search may have laid it in either hand"], "other_endings": [], "bonding": "shortest distance across 1.48 Å (Si–H, the film's atom first); contacts within 1.17 times their covalent radii and 0.7 Å of both atoms' shortest: Si–H 2.0 per nm² at 1.48 Å, O–Rb 8.0 per nm² at 2.67–3.15 Å, Si–Rb 1.0 per nm² at 3.30 Å", "structure": {"cell_A": [[4.215, 5.961, 0.0], [-12.644, 5.961, 0.0], [0.0, 0.0, 50.4]], "symbols": "Rb H Rb H Rb H Rb H Rb H Rb H Rb H Rb H Rb H Rb H Rb H Rb H Rb H Rb H Rb H Rb H Rb H Rb H Rb H Rb H Rb H Rb H Rb H Rb H Rb H Rb H Rb H Rb H Rb H Rb H Rb H Rb H Rb H Rb H Rb H Rb H O Si O O Si O O Si O O Si O O Si O O Si O O Si O O Si O O Si O O Si O O Si O O Si O O Si O O Si O O Si O O Si O O Si O O Si O O Si O O Si O O Si O O Si O O Si O O Si O O Si O O Si O O Si O O Si O O Si O O Si O O Si O O Si O O Si O O Si O O Si O O Si O O Si O O Si O O Si O O Si O O Si O O Si O O Si O O Si O O Si O O Si O O Si O O Si O O Si O O Si O O Si O O Si O O Si O O Si O", "substrate_atoms": 72, "positions_from_the_learned_potential_A": [[-8.43, 5.96, 6.54], [-8.43, 8.94, 6.71], [-6.31, 8.95, 8.63], [-10.54, 5.96, 8.52], [4.2, 5.96, 10.71], [-8.43, 8.94, 10.79], [-6.32, 8.94, 12.83], [-6.32, 5.96, 12.83], [-8.43, 5.96, 14.93], [-8.43, 8.94, 14.93], [-6.32, 8.94, 17.04], [-10.54, 5.96, 17.04], [-7.86, 6.46, 19.7], [-8.54, 8.95, 18.76], [-5.11, 8.48, 23.06], [-5.93, 5.57, 21.6], [-7.84, 6.64, 23.74], [-7.43, 8.88, 21.74], [-4.22, 5.96, 6.54], [-4.21, 8.94, 6.71], [-6.31, 2.99, 8.63], [-6.33, 5.96, 8.52], [-8.45, 5.96, 10.71], [-4.22, 8.94, 10.79], [-6.32, 2.98, 12.83], [-2.11, 5.96, 12.83], [-4.21, 5.96, 14.93], [-4.21, 8.94, 14.93], [-2.11, 8.94, 17.04], [-6.32, 5.96, 17.04], [-3.96, 5.78, 19.32], [-4.19, 8.82, 19.09], [-6.14, 2.91, 20.79], [-1.85, 5.97, 21.41], [-3.58, 4.68, 23.22], [-5.54, 2.85, 24.28], [4.21, 5.96, 6.54], [0.0, 2.98, 6.71], [-10.53, 8.95, 8.63], [2.1, 5.96, 8.52], [-0.02, 5.96, 10.71], [-0.0, 2.98, 10.79], [2.11, 2.98, 12.83], [-10.54, 5.96, 12.83], [0.0, 0.0, 14.93], [0.0, 2.98, 14.93], [2.11, 2.98, 17.04], [2.11, 5.96, 17.04], [-7.58, 11.39, 19.66], [0.26, 2.91, 19.35], [-10.04, 9.04, 21.17], [-10.09, 6.32, 21.89], [-8.06, 11.49, 23.52], [1.46, 4.34, 24.28], [-0.0, 5.96, 6.54], [-4.21, 2.98, 6.71], [-2.1, 2.99, 8.63], [-2.11, 5.96, 8.52], [-4.23, 5.96, 10.71], [-4.22, 2.98, 10.79], [-2.11, 2.98, 12.83], [2.11, 5.96, 12.83], [0.0, 5.96, 14.93], [-4.21, 2.98, 14.93], [-2.11, 2.98, 17.04], [-2.11, 5.96, 17.04], [0.48, 6.29, 19.42], [-4.3, 3.05, 18.64], [-1.12, 2.69, 21.81], [2.58, 5.86, 21.49], [0.24, 6.66, 23.25], [-3.67, 2.57, 21.49], [3.54, 6.16, 43.86], [-0.64, 3.53, 41.89], [-9.74, 9.55, 43.05], [-0.33, 4.92, 42.6], [3.48, 5.11, 42.74], [0.58, 2.56, 42.05], [-2.05, 2.86, 41.96], [-10.45, 8.44, 42.18], [2.57, 5.52, 41.39], [-9.96, 8.52, 40.62], [2.88, 5.76, 39.86], [-0.61, 3.97, 39.94], [-0.87, 1.34, 39.57], [0.02, 5.51, 39.42], [-8.59, 10.83, 39.22], [1.56, 5.34, 39.0], [-1.4, 2.74, 39.01], [-10.61, 8.07, 38.17], [-1.11, 2.87, 37.43], [-10.42, 8.26, 36.58], [2.92, 6.42, 36.42], [2.69, 3.81, 36.26], [-0.77, 1.97, 36.14], [0.55, 5.27, 36.01], [0.82, 1.96, 35.86], [2.13, 5.21, 35.7], [-1.51, 2.59, 34.85], [2.37, 5.33, 34.11], [-1.32, 2.77, 33.25], [-10.46, 8.88, 33.1], [-0.85, 4.28, 32.94], [2.71, 4.43, 32.82], [-0.19, 1.77, 32.69], [-2.72, 2.43, 32.54], [-11.25, 7.67, 32.38], [1.97, 5.05, 31.53], [-11.01, 7.79, 30.79], [2.14, 5.29, 29.94], [-1.38, 3.43, 29.65], [-1.58, 0.82, 29.56], [-0.85, 4.94, 29.47], [-9.36, 10.24, 29.39], [0.75, 4.93, 29.2], [-2.15, 2.2, 28.94], [1.05, 1.6, 28.31], [-1.92, 2.29, 27.34], [1.32, 1.93, 26.75], [2.2, 5.99, 26.03], [1.72, 3.48, 26.63], [-1.58, 1.63, 25.88], [-0.29, 5.02, 25.9], [0.1, 1.52, 25.82], [1.29, 4.72, 25.71], [-2.13, 2.3, 24.58], [-3.48, 4.17, 43.86], [-3.45, 7.5, 41.89], [0.1, 7.56, 43.05], [-3.14, 8.89, 42.6], [-3.54, 3.13, 42.74], [-2.23, 6.53, 42.05], [-4.86, 6.84, 41.96], [-0.61, 6.46, 42.18], [-4.45, 3.53, 41.39], [-0.13, 6.54, 40.62], [-4.14, 3.77, 39.86], [-3.42, 7.94, 39.94], [-3.68, 5.32, 39.57], [-7.0, 3.52, 39.42], [-2.97, 2.88, 39.22], [-5.46, 3.35, 39.0], [-4.21, 6.71, 39.01], [-0.77, 6.09, 38.17], [-3.92, 6.85, 37.43], [-0.59, 6.27, 36.58], [-4.11, 4.44, 36.42], [-0.12, 7.78, 36.26], [-3.58, 5.94, 36.14], [-6.48, 3.28, 36.01], [-1.99, 5.93, 35.86], [-4.89, 3.23, 35.7], [-4.32, 6.56, 34.85], [-4.65, 3.35, 34.11], [-4.13, 6.74, 33.25], [-0.63, 6.9, 33.1], [-3.66, 8.26, 32.94], [-4.32, 2.44, 32.82], [-3.0, 5.75, 32.69], [-5.53, 6.4, 32.54], [-1.41, 5.69, 32.38], [-5.05, 3.06, 31.53], [-1.17, 5.81, 30.79], [-4.86, 3.2, 29.93], [-4.14, 7.27, 29.98], [-4.42, 4.71, 29.58], [-3.63, 8.75, 29.6], [-3.73, 2.23, 29.31], [-2.07, 8.81, 29.23], [-4.92, 6.15, 29.1], [-1.56, 5.62, 28.18], [-4.68, 6.43, 27.55], [-1.44, 5.92, 26.61], [-4.9, 4.12, 26.37], [-0.98, 7.46, 26.36], [-4.49, 5.7, 26.1], [-3.1, 8.96, 25.97], [-2.84, 5.65, 25.87], [-5.71, 2.89, 25.74], [-5.21, 6.33, 24.87], [-6.29, 8.15, 43.86], [-10.48, 5.52, 41.89], [-6.93, 5.57, 43.05], [-10.16, 6.91, 42.6], [-6.35, 7.1, 42.74], [-9.25, 4.54, 42.05], [-7.67, 10.81, 41.96], [-7.64, 4.47, 42.18], [-7.26, 7.5, 41.39], [-7.15, 4.55, 40.62], [-6.95, 7.75, 39.86], [-10.45, 5.96, 39.94], [-6.49, 9.29, 39.57], [-9.81, 7.49, 39.42], [-5.78, 6.85, 39.22], [-8.27, 7.32, 39.0], [-7.02, 10.68, 39.01], [-7.8, 4.1, 38.17], [-6.73, 10.82, 37.43], [-7.61, 4.28, 36.58], [-6.92, 8.41, 36.42], [-7.14, 5.8, 36.26], [-6.39, 9.92, 36.14], [-9.29, 7.26, 36.01], [-4.8, 9.9, 35.86], [-7.7, 7.2, 35.7], [-7.13, 10.54, 34.85], [-7.46, 7.32, 34.11], [-6.94, 10.72, 33.25], [-7.65, 4.91, 33.1], [-10.69, 6.27, 32.94], [-7.13, 6.42, 32.82], [-5.81, 9.72, 32.69], [-8.34, 10.38, 32.54], [-4.22, 9.66, 32.38], [-7.86, 7.04, 31.53], [-3.98, 9.78, 30.79], [-7.6, 7.27, 29.98], [-11.13, 5.38, 29.75], [-7.25, 8.79, 29.67], [-10.77, 6.91, 29.5], [-6.53, 6.25, 29.39], [-9.06, 6.91, 29.0], [-7.8, 10.18, 29.04], [-4.49, 9.2, 28.31], [-7.57, 10.3, 27.45], [-4.3, 9.66, 26.79], [-7.47, 7.78, 27.04], [-8.12, 5.28, 26.89], [-7.26, 9.23, 26.24], [-9.99, 7.0, 26.43], [-5.64, 9.44, 25.96], [-8.64, 6.73, 27.25], [-8.06, 9.27, 24.92]], "relaxed_positions_A": [[-8.43, 5.96, 6.54], [-8.43, 8.94, 6.71], [-6.31, 8.95, 8.63], [-10.54, 5.96, 8.52], [4.2, 5.96, 10.71], [-8.43, 8.94, 10.79], [-6.32, 8.94, 12.83], [-6.32, 5.96, 12.83], [-8.43, 5.96, 14.93], [-8.43, 8.94, 14.93], [-6.32, 8.94, 17.04], [-10.54, 5.96, 17.04], [-8.25, 6.12, 19.22], [-8.45, 8.94, 18.89], [-5.5, 8.97, 21.51], [-6.04, 5.95, 21.33], [-7.75, 6.86, 23.67], [-7.91, 9.08, 22.15], [-4.22, 5.96, 6.54], [-4.21, 8.94, 6.71], [-6.31, 2.99, 8.63], [-6.33, 5.96, 8.52], [-8.45, 5.96, 10.71], [-4.22, 8.94, 10.79], [-6.32, 2.98, 12.83], [-2.11, 5.96, 12.83], [-4.21, 5.96, 14.93], [-4.21, 8.94, 14.93], [-2.11, 8.94, 17.04], [-6.32, 5.96, 17.04], [-4.05, 5.86, 19.09], [-4.18, 8.97, 19.09], [-6.12, 3.05, 20.75], [-1.89, 6.1, 21.29], [-3.82, 5.22, 23.04], [-5.48, 2.93, 24.43], [4.21, 5.96, 6.54], [0.0, 2.98, 6.71], [-10.53, 8.95, 8.63], [2.1, 5.96, 8.52], [-0.02, 5.96, 10.71], [-0.0, 2.98, 10.79], [2.11, 2.98, 12.83], [-10.54, 5.96, 12.83], [0.0, 0.0, 14.93], [0.0, 2.98, 14.93], [2.11, 2.98, 17.04], [2.11, 5.96, 17.04], [-8.27, 11.78, 19.21], [0.09, 2.91, 19.32], [-10.21, 8.91, 21.03], [-10.1, 6.03, 21.7], [-8.2, 11.43, 23.43], [1.55, 4.4, 24.44], [-0.0, 5.96, 6.54], [-4.21, 2.98, 6.71], [-2.1, 2.99, 8.63], [-2.11, 5.96, 8.52], [-4.23, 5.96, 10.71], [-4.22, 2.98, 10.79], [-2.11, 2.98, 12.83], [2.11, 5.96, 12.83], [0.0, 5.96, 14.93], [-4.21, 2.98, 14.93], [-2.11, 2.98, 17.04], [-2.11, 5.96, 17.04], [0.18, 6.08, 19.2], [-4.24, 3.0, 18.8], [-1.37, 2.78, 21.82], [2.31, 5.86, 21.45], [0.16, 6.62, 23.24], [-3.91, 2.86, 21.97], [3.52, 6.14, 43.95], [-0.66, 3.51, 41.98], [-9.76, 9.53, 43.14], [-0.35, 4.9, 42.68], [3.46, 5.1, 42.83], [0.56, 2.54, 42.14], [-2.08, 2.85, 42.05], [-10.47, 8.43, 42.26], [2.55, 5.5, 41.48], [-9.98, 8.51, 40.7], [2.86, 5.75, 39.94], [-0.63, 3.95, 40.03], [-0.89, 1.33, 39.66], [0.0, 5.49, 39.51], [-8.61, 10.81, 39.31], [1.54, 5.32, 39.09], [-1.42, 2.72, 39.09], [-10.63, 8.06, 38.26], [-1.13, 2.86, 37.52], [-10.44, 8.24, 36.66], [2.9, 6.41, 36.51], [2.67, 3.79, 36.35], [-0.79, 1.95, 36.23], [0.53, 5.25, 36.1], [0.8, 1.94, 35.95], [2.11, 5.2, 35.79], [-1.53, 2.57, 34.94], [2.35, 5.32, 34.2], [-1.34, 2.75, 33.34], [-10.48, 8.87, 33.19], [-0.87, 4.27, 33.03], [2.69, 4.41, 32.91], [-0.21, 1.75, 32.78], [-2.75, 2.41, 32.62], [-11.27, 7.66, 32.47], [1.95, 5.03, 31.62], [-11.03, 7.78, 30.87], [2.13, 5.26, 30.02], [-1.4, 3.41, 29.79], [-1.61, 0.8, 29.68], [-0.87, 4.91, 29.55], [-9.35, 10.23, 29.5], [0.73, 4.89, 29.31], [-2.17, 2.19, 29.03], [1.03, 1.5, 28.41], [-1.89, 2.32, 27.46], [1.28, 1.86, 26.84], [2.13, 5.94, 26.38], [1.62, 3.42, 26.78], [-1.62, 1.53, 26.02], [-0.33, 4.96, 25.96], [0.06, 1.41, 25.93], [1.27, 4.7, 25.86], [-2.2, 2.11, 24.7], [-3.5, 4.16, 43.95], [-3.47, 7.49, 41.98], [0.08, 7.54, 43.14], [-3.16, 8.88, 42.68], [-3.57, 3.11, 42.83], [-2.25, 6.51, 42.14], [-4.89, 6.82, 42.05], [-0.63, 6.44, 42.26], [-4.47, 3.51, 41.48], [-0.15, 6.52, 40.7], [-4.16, 3.76, 39.94], [-3.44, 7.93, 40.03], [-3.7, 5.3, 39.66], [-7.02, 3.5, 39.51], [-2.99, 2.86, 39.31], [-5.49, 3.33, 39.09], [-4.23, 6.69, 39.09], [-0.8, 6.07, 38.26], [-3.94, 6.83, 37.52], [-0.61, 6.25, 36.66], [-4.13, 4.42, 36.51], [-0.14, 7.77, 36.35], [-3.6, 5.93, 36.23], [-6.5, 3.27, 36.1], [-2.01, 5.91, 35.95], [-4.91, 3.21, 35.79], [-4.34, 6.54, 34.94], [-4.68, 3.33, 34.2], [-4.15, 6.73, 33.34], [-0.65, 6.88, 33.19], [-3.68, 8.24, 33.03], [-4.34, 2.42, 32.91], [-3.02, 5.73, 32.78], [-5.56, 6.39, 32.62], [-1.43, 5.67, 32.47], [-5.08, 3.04, 31.62], [-1.2, 5.79, 30.87], [-4.89, 3.18, 30.0], [-4.18, 7.27, 30.09], [-4.45, 4.71, 29.72], [-3.67, 8.75, 29.66], [-3.75, 2.22, 29.4], [-2.1, 8.78, 29.33], [-4.93, 6.14, 29.2], [-1.59, 5.56, 28.26], [-4.65, 6.41, 27.66], [-1.49, 5.86, 26.66], [-4.89, 4.02, 26.68], [-1.01, 7.39, 26.45], [-4.53, 5.59, 26.24], [-3.1, 8.94, 26.12], [-2.89, 5.59, 25.94], [-5.7, 2.88, 25.89], [-5.39, 6.11, 25.06], [-6.31, 8.13, 43.95], [-10.5, 5.5, 41.98], [-6.95, 5.56, 43.14], [-10.18, 6.89, 42.68], [-6.38, 7.08, 42.83], [-9.27, 4.53, 42.14], [-7.7, 10.79, 42.05], [-7.66, 4.45, 42.26], [-7.28, 7.49, 41.48], [-7.17, 4.53, 40.7], [-6.97, 7.73, 39.94], [-10.47, 5.94, 40.03], [-6.51, 9.28, 39.66], [-9.83, 7.48, 39.51], [-5.8, 6.84, 39.31], [-8.3, 7.31, 39.09], [-7.04, 10.67, 39.09], [-7.82, 4.08, 38.26], [-6.75, 10.8, 37.52], [-7.63, 4.27, 36.66], [-6.94, 8.39, 36.51], [-7.16, 5.78, 36.35], [-6.41, 9.9, 36.23], [-9.31, 7.24, 36.1], [-4.82, 9.89, 35.95], [-7.72, 7.18, 35.79], [-7.15, 10.52, 34.94], [-7.48, 7.3, 34.2], [-6.96, 10.7, 33.34], [-7.67, 4.89, 33.19], [-10.71, 6.25, 33.03], [-7.15, 6.4, 32.91], [-5.83, 9.7, 32.78], [-8.37, 10.36, 32.62], [-4.24, 9.64, 32.47], [-7.88, 7.02, 31.62], [-4.01, 9.77, 30.87], [-7.63, 7.24, 30.05], [-11.12, 5.35, 29.97], [-7.26, 8.77, 29.82], [-10.77, 6.87, 29.6], [-6.56, 6.22, 29.48], [-9.08, 6.9, 29.09], [-7.77, 10.17, 29.19], [-4.53, 9.21, 28.39], [-7.47, 10.34, 27.64], [-4.32, 9.65, 26.85], [-7.5, 7.81, 27.17], [-8.14, 5.28, 26.98], [-7.29, 9.29, 26.37], [-10.01, 6.98, 26.5], [-5.68, 9.42, 26.03], [-8.64, 6.74, 27.28], [-8.25, 9.41, 25.17]], "largest_force_eV_per_A": 0.06}, "notes_on_the_results": {"warnings": ["Alone, the slab of SiO₂ has states deep in its gap, as a face that isn't fully reconstructed does. Its bare levels, the dipole and the work may therefore be far from a real surface's, and so may the line-up where the crystals hardly bond.", "The joined cell has rearranged, moving an atom of H in RbH by 3.1 Å and an atom of Si in SiO₂ by 1.5 Å, and another search could end elsewhere.", "Alone, the slab of SiO₂ has rearranged, moving an atom of O by 1.9 Å. Its bare levels are that slab's, and the work is measured against it.", "The joined cell is the search's own, and wasn't started again from the lower bare film, so it may not be the lowest. A lower one would have a higher work, and could have another line-up and dipole.", "The comparison with measurements had each search's own bare slabs and joined cell, so it doesn't test a work that is found this way."]}, "run_times": ["structure search with the learned potential PET-MAD and D3 (234 atoms): 873 s on 16 vCPUs (Intel Xeon).", "r²SCAN+rVV10 potentials and edges of a bulk crystal in our DFT code, 2 runs (2 to 9 atoms): 5 to 8 s each on 16 vCPUs (AMD EPYC).", "HSE06 band edges of a bulk crystal in our DFT code, 2 runs (2 to 9 atoms): 5 to 16 s each on 16 vCPUs (AMD EPYC).", "r²SCAN+rVV10 relaxation of a slab in our DFT code, 4 runs (72 to 234 atoms): 34 to 829 s each on 16 vCPUs (AMD EPYC, Intel Xeon).", "r²SCAN+rVV10 single point of a slab in our DFT code, 3 runs (72 to 234 atoms): 17 to 360 s each on 16 vCPUs (AMD EPYC, Intel Xeon).", "r²SCAN+rVV10 relaxation of the film that starts from the table's slab in our DFT code (162 atoms): 253 s on 16 vCPUs (Intel Xeon).", "r²SCAN+rVV10 single point of the film that starts from the table's slab in our DFT code (162 atoms): 61 s on 16 vCPUs (Intel Xeon).", "HSE06 band edges of RbH, at listed points and over the zone, in our DFT code (2 atoms): 10 s on 16 vCPUs (AMD EPYC).", "HSE06 band edges of SiO₂, at listed points and over the zone, in our DFT code (9 atoms): 8 s on 16 vCPUs (AMD EPYC)."]}